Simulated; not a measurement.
{"title": "Diffusion of Rh through Ni₂Si, as an interstitial", "series": ["Guests in Ni₂Si, between the sites", "Rh in silicides, between the sites"], "method": "Plane-wave PAW DFT in our DFT code, in a neutral periodic cell of the ideal crystal, of fixed size, at 0 K, with no zero-point energy or spin–orbit coupling. The learned potential PET-OMat-S 1.0 proposed starting structures, and gives none of the values. r²SCAN relaxed them with quicker settings: a 2×2×2 k-mesh, a smearing of 0.2 eV, coarser grids, larger cores for a host's late metals, and plane waves that fade out around 390 eV. r²SCAN's energies are single points at those structures, on a 7×7×6 mesh (interpolated from a coarser one) with that cutoff at 510 eV and a search for lower electronic and magnetic states, and are extrapolated from a smearing of 0.1 eV to none. PBEsol, RPBE and optB86b-vdW gave single points on the coarse mesh, with spin only where r²SCAN has moments and with those structures stretched to each one's own lattice, and take r²SCAN's correction for the mesh.", "search": "The potential found 29 forms and tried 158 paths between them. r²SCAN then made 33 relaxations, screened the saddles that could matter by single points, and made 21 climbing-image elastic bands, from bent starts. No saddle's vibrations were calculated. The search lets the guest push out a host atom that stays near, but adds no other defect to the ideal crystal. This is diffusion through the perfect lattice, while in a real film grain boundaries are often much faster.", "definitions": "The migration barrier is the highest saddle of the lowest path found on which the guest can travel without end, over the defect's lowest form. The highest saddle over the guest's own element is the solution energy plus the barrier. The guest comes from face-centred cubic Rh. A relaxation volume is by how much the defect would swell the crystal at a fixed shape (which the bulk modulus also assumes), and directions are on the conventional cell's three axes.", "known_errors": "Interstitials' barriers in compounds haven't been checked against measurements. In tests, a final mesh 1.6 times as dense moved 9 barriers by 0.01 eV on average (0.4% of their size, and 0.03 eV at most), and 21 vacancies' formation energies by 0.03 eV on average (1.4% of their size, and 0.13 eV at most). Cells of twice the size moved 14 barriers by 0.09 eV on average (3.0% of their size, and 0.39 eV at most), and 12 vacancies' formation energies by 0.07 eV on average (2.3% of their size, and 0.29 eV at most). VASP in our DFT code's place moved 7 barriers by 0.01 eV on average (0.3% of their size, and 0.02 eV at most), and 4 vacancies' formation energies by 0.01 eV on average (0.3% of their size, and 0.02 eV at most). The search can miss a lower path or form. Of 53 routes that a test searched again, twice as hard and with other potentials, 4 ended with a saddle or a resting form over 0.1 eV lower, and 2 with one that much higher, by up to 23% of the barrier. ", "host": {"name": "Ni₂Si", "structure": "Co₂Si type", "space_group": "Pnma (62)", "r²SCAN lattice constants, Å": [4.93, 3.698, 7.01], "r²SCAN bulk modulus, GPa": 219, "supercell": "96 sites, at least 10.19 Å from their images", "formation energy, eV per atom": {"r²SCAN": -0.53, "PBEsol": -0.62, "RPBE": -0.51, "optB86b-vdW": -0.54}, "r²SCAN mean Bader charges, e": {"Ni": -0.28, "Si": 0.56}, "r²SCAN chemical potentials, in eV from the pure elements'": {"Ni-rich": {"Ni": 0.0, "Si": -1.58}, "Si-rich": {"Ni": -0.79, "Si": 0.0}}}, "values": {"migration barrier, eV": {"r²SCAN": 1.72, "PBEsol": 1.65, "RPBE": 1.48, "optB86b-vdW": 1.56}, "solution energy, eV": {"r²SCAN": 2.65, "PBEsol": 2.84, "RPBE": 2.29, "optB86b-vdW": 2.51}, "highest saddle over the guest's own element, eV": {"r²SCAN": 4.37, "PBEsol": 4.49, "RPBE": 3.76, "optB86b-vdW": 4.07}, "directions": "That barrier is for travel along [0 1 0] or any equivalent.", "migration barrier in all three dimensions, eV": {"r²SCAN": 1.84, "PBEsol": 1.71, "RPBE": 1.54, "optB86b-vdW": 1.63}, "agreement": "r²SCAN, PBEsol, RPBE and optB86b-vdW put the migration barrier from 1.48 to 1.72 eV, a spread of 14% of r²SCAN's value."}, "rates": {"about": "Each is log₁₀ of a rate in s⁻¹, as ν exp(−E/kT) with that functional's energy. ν is 2.2 THz, the frequency in a sine-shaped well of the limiting hop's r²SCAN height, length and mass. That leaves out the entropy and the number of equivalent hops, which can add two or more decades, and an error of 0.1 eV is 0.75 decades at 400 °C.", "one interstitial's passages over the highest saddle": {"100 °C": {"r²SCAN": -10.8, "PBEsol": -9.9, "RPBE": -7.6, "optB86b-vdW": -8.7}, "400 °C": {"r²SCAN": -0.5, "PBEsol": 0.0, "RPBE": 1.3, "optB86b-vdW": 0.7}, "800 °C": {"r²SCAN": 4.3, "PBEsol": 4.6, "RPBE": 5.4, "optB86b-vdW": 5.0}}}, "the lowest form, in r²SCAN": {"form": "The guest is on a site of Ni, 0.19 Å from its centre. Empty or shared site: Ni (3.3 Å from the guest). An atom of Ni (2.7 Å from the guest) lies off the sites, 2.06 Å from an atom of Si. An atom of Ni (3.9 Å from the guest) lies off the sites, 2.05 Å from an atom of Si.", "guest's nearest atoms' distances, Å": {"Si": [2.37, 2.41, 2.5, 2.58, 2.59], "Ni": [2.65, 2.65, 2.65, 2.68, 2.68, 2.73, 2.74, 2.76, 2.77]}, "guest's Bader charge, e": -0.59, "guest's Bader volume, Å³": 14.9, "guest's moment, μB": 0.0, "relaxation volume, Å³": 21.5, "atoms around the guest (x y z from it, Å)": "Si 1.40 1.87 -0.42; Si 1.41 -1.87 -0.58; Si -1.29 0.17 -2.14; Si -1.21 -1.86 1.32; Si -1.23 1.81 1.38; Ni -1.62 -1.88 -0.94; Ni -2.53 -0.02 0.78; Ni -1.59 1.94 -0.86; Ni -0.66 -0.04 2.59; Ni 2.52 -0.02 0.91; Ni 0.48 -0.81 -2.57; Ni 2.24 0.13 -1.57; Ni 1.04 -1.86 1.76; Ni 1.03 1.80 1.84; Ni 0.43 1.78 -2.62; Si 1.55 -0.03 3.08"}, "the highest saddle, in r²SCAN": {"on a hop in which": "an atom of Ni moves 2.94 Å, the guest moves 2.57 Å, an atom of Ni moves 2.14 Å, an atom of Ni moves 1.42 Å and an atom of Ni moves 1.07 Å", "guest's nearest atoms' distances, Å": {"Si": [2.16, 2.37, 2.41], "Ni": [2.26, 2.31, 2.34, 2.76, 2.78]}, "guest's Bader charge, e": -1.0, "guest's Bader volume, Å³": 15.3, "guest's moment, μB": 0.0, "relaxation volume, Å³": 24.7, "atoms around the guest (x y z from it, Å)": "Si 1.92 0.98 0.15; Ni -1.90 1.16 0.41; Ni 0.06 -1.46 -1.79; Ni 1.16 -1.32 1.55; Si -1.14 0.70 -1.95; Si -1.52 -0.95 1.61; Ni -2.46 -1.05 -0.69; Ni 1.48 0.74 -2.23; Ni 2.55 -1.10 -0.62; Ni 0.03 2.57 -1.23; Ni -0.39 0.83 2.79; Ni 0.66 2.61 1.20; Ni -0.94 -2.79 0.38; Si 1.29 -2.91 -0.08; Ni 2.16 0.84 2.39"}, "path": {"about": "Energies here are r²SCAN's with the quicker settings, over form A, which is the lowest with the final ones. These hops can be repeated without end, and each round advances the guest by 3.7 Å along [0 1 0] on average.", "forms": {"A": {"energy, eV": 0.0, "form": "The guest is on a site of Ni, 0.19 Å from its centre. Empty or shared site: Ni (3.3 Å from the guest). An atom of Ni (2.7 Å from the guest) lies off the sites, 2.06 Å from an atom of Si. An atom of Ni (3.9 Å from the guest) lies off the sites, 2.05 Å from an atom of Si."}, "B": {"energy, eV": 0.05, "form": "The guest is on a site of Ni, 0.14 Å from its centre. Empty or shared site: Ni (2.4 Å from the guest). An atom of Ni (2.8 Å from the guest) lies off the sites, 2.04 Å from an atom of Si. An atom of Ni (2.8 Å from the guest) lies off the sites, 2.04 Å from an atom of Si."}, "C": {"energy, eV": 0.47, "form": "The guest is on a site of Ni, 0.05 Å from its centre. Empty or shared site: Ni (4.0 Å from the guest). An atom of Ni (3.8 Å from the guest) lies off the sites, 2.05 Å from an atom of Si. An atom of Ni (4.4 Å from the guest) lies off the sites, 2.08 Å from an atom of Si."}, "D": {"energy, eV": 0.18, "form": "The guest is on a site of Ni, 0.11 Å from its centre. Empty or shared site: Ni (2.5 Å from the guest). An atom of Ni (2.6 Å from the guest) lies off the sites, 2.07 Å from an atom of Si. An atom of Ni (2.9 Å from the guest) lies off the sites, 2.15 Å from an atom of Ni."}, "E": {"energy, eV": 0.2, "form": "The guest is on a site of Ni, 0.19 Å from its centre. Empty or shared site: Ni (2.7 Å from the guest). An atom of Ni (2.8 Å from the guest) lies off the sites, 2.06 Å from an atom of Si. An atom of Ni (2.8 Å from the guest) lies off the sites, 2.06 Å from an atom of Si."}, "F": {"energy, eV": 0.77, "form": "The guest is on a site of Ni, 0.4 Å from its centre. Empty or shared sites: Ni (3.0 Å from the guest), Ni (5.3 Å from the guest). An atom of Ni (2.5 Å from the guest) lies off the sites, 2.1 Å from an atom of Si. An atom of Ni (4.0 Å from the guest) lies off the sites, 2.16 Å from an atom of Ni. An atom of Ni (6.1 Å from the guest) lies off the sites, 2.15 Å from an atom of Si."}, "G": {"energy, eV": 0.1, "form": "The guest is on a site of Ni, 0.07 Å from its centre. Empty or shared sites: Ni (2.5 Å from the guest), Ni (2.5 Å from the guest). An atom of Ni (2.6 Å from the guest) lies off the sites, 2.12 Å from an atom of Si. An atom of Ni (2.7 Å from the guest) lies off the sites, 2.18 Å from an atom of Si. An atom of Ni (2.9 Å from the guest) lies off the sites, 2.1 Å from an atom of Si."}}, "hops": [{"from": "B", "to": "C", "in which": "an atom of Ni moves 2.2 Å, an atom of Ni moves 2.12 Å, an atom of Ni moves 1.73 Å and an atom of Ni moves 1.02 Å", "top, eV": 1.43}, {"from": "C", "to": "D", "in which": "an atom of Ni moves 1.88 Å, an atom of Ni moves 1.46 Å and an atom of Ni moves 1.06 Å", "top, eV": 0.72}, {"from": "D", "to": "E", "in which": "an atom of Ni moves 1.73 Å, an atom of Ni moves 1.15 Å and an atom of Ni moves 1.06 Å", "top, eV": 0.45}, {"from": "E", "to": "F", "in which": "an atom of Ni moves 1.88 Å and an atom of Ni moves 1.21 Å", "top, eV": 0.89}, {"from": "F", "to": "A", "in which": "an atom of Ni moves 2.94 Å, the guest moves 2.57 Å, an atom of Ni moves 2.14 Å, an atom of Ni moves 1.42 Å and an atom of Ni moves 1.07 Å", "top, eV": 1.69}, {"from": "A", "to": "G", "in which": "an atom of Ni moves 1.15 Å and an atom of Ni moves 1.1 Å", "top, eV": 0.3}, {"from": "G", "to": "A", "in which": "an atom of Ni moves 1.15 Å and an atom of Ni moves 1.1 Å", "top, eV": 0.3}, {"from": "A", "to": "F", "in which": "an atom of Ni moves 2.94 Å, the guest moves 2.57 Å, an atom of Ni moves 2.14 Å, an atom of Ni moves 1.42 Å and an atom of Ni moves 1.07 Å", "top, eV": 1.69}, {"from": "F", "to": "E", "in which": "an atom of Ni moves 1.88 Å and an atom of Ni moves 1.21 Å", "top, eV": 0.89}, {"from": "E", "to": "D", "in which": "an atom of Ni moves 1.73 Å, an atom of Ni moves 1.15 Å and an atom of Ni moves 1.06 Å", "top, eV": 0.45}, {"from": "D", "to": "C", "in which": "an atom of Ni moves 1.88 Å, an atom of Ni moves 1.46 Å and an atom of Ni moves 1.06 Å", "top, eV": 0.72}, {"from": "C", "to": "B", "in which": "an atom of Ni moves 2.2 Å, an atom of Ni moves 2.12 Å, an atom of Ni moves 1.73 Å and an atom of Ni moves 1.02 Å", "top, eV": 1.43}]}, "run_times": ["r²SCAN relaxation of the perfect supercell, in our DFT code (96 atoms): 31 s on 16 vCPUs (AMD EPYC).", "r²SCAN single points at the full cutoff, on the fine mesh with a search for lower electronic states, and on the coarse mesh, in our DFT code, 6 runs (96 to 97 atoms): 29 to 34 s each on one H100.", "single points in PBEsol, RPBE, optB86b-vdW, in our DFT code, 2 runs (96 to 97 atoms): 16 to 23 s each on one H100.", "relaxations of a reference crystal or molecule in each functional, in our DFT code, 8 runs (1 to 12 atoms): 6 to 52 s each on 8 vCPUs (AMD EPYC).", "a search for forms and paths with the learned potential PET-OMat-S 1.0, which only proposes structures (97 atoms): 3,006 s on 8 vCPUs (AMD EPYC).", "a stretch of the search for the lowest path, which is many r²SCAN relaxations and elastic bands, in our DFT code (97 atoms): 539 s on one H100."]}